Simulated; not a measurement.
{"series": "Selective deposition: RuO₄ [ruthenium tetroxide] on a layer of EtSH [ethanethiol] on each surface", "what_changes": "the surface", "about": "These values are gathered from the members' own records, and the series may have further members that aren't given here. A pair of members is compared in the methods that have both. The methods disagree on it if two put it in opposite orders, each by more than any stated margin, and it's otherwise too close to tell if one is within that margin. Signs are counted likewise. A percentage is null where the mean size is within the margin. Agreement between methods doesn't show that they're right.", "quantities": [{"quantity": "the whole precursor's adsorption energy on the full layer, in eV", "methods_and_checks": ["Plane-wave PAW DFT on slabs in the DFT code. Learned potentials proposed the structures, r²SCAN+rVV10 converged them, and any other method is a single point on those. Energies have no zero-point terms. Each member has the fastest of its searched reactions, by transition-state theory at 250 °C and 10 Pa, so the sort can change along the series. A product can fall back until its by-product leaves, or until a further step uses it up, which is assumed to take a second. An H atom that splits off an arriving molecule on a metal is assumed not to return. The layer is one packing in a small periodic cell, on an ideal slab, and a missing molecule repeats in every cell. A real layer has a range of gaps, and boundaries and dirt, and can spread aside to make room. A co-reactant can also change it, as by hydrolysing a silane's remaining ligands. So these numbers don't say whether a real film grows. No barrier in a layer has been checked against a measurement. Forty cases on layers were searched again, from another seed and with twice the effort. In r²SCAN+rVV10, 76 bound states moved by 0.06 eV on average (5% of the binding), and three were lower by 0.2 to 0.9 eV. 126 reactions' tops moved by 0.15 eV (13% of their mean distance from the gas's level): 12 were lower by 0.2 to 1.3 eV, and 14 higher by 0.2 to 1.0. So the fastest rate at 250 °C moved over a hundredfold on 17 of 75 faces. Both searches share their potentials and their rules for sites, and can miss the same path. These are calculated steps on ideal slabs, and no forecast of whether or where a film grows, even where the methods agree. A rule that we built on such steps called 22 of 50 published cases of selective deposition rightly (44%), where always saying “no selectivity” gets 25."], "members": [{"member": "bare Cu(111)", "note": "It's held by a transfer of charge, with no bond, and so this depends on its coverage.", "r²SCAN+rVV10": -1.06, "rev-vdW-DF2": -0.85, "optB88-vdW": -1.0}, {"member": "bare Ru(0001)", "note": "It binds more strongly beyond a barrier to its entry. It's held by a transfer of charge, with no bond, and so this depends on its coverage.", "r²SCAN+rVV10": -1.46, "rev-vdW-DF2": -1.04, "optB88-vdW": -1.16}, {"member": "bare TiN(100)", "note": "It's held by a transfer of charge, with no bond, and so this depends on its coverage.", "r²SCAN+rVV10": -0.72, "rev-vdW-DF2": -0.57, "optB88-vdW": -0.74}], "agreement": {"margin": 0.1, "all methods": {"on_each_member's_sign": {"agree": 3, "disagree": 0}, "on_each_pair's_order": {"agree": 3, "disagree": 0}}, "rev-vdW-DF2 against r²SCAN+rVV10": {"on_each_member's_sign": {"agree": 3, "disagree": 0}, "on_each_pair's_order": {"agree": 3, "disagree": 0}, "mean_difference": 0.26, "mean_absolute_difference_as_percent_of_the_mean_size": 24.1, "mean_absolute_difference_in_changes_between_members_as_percent_of_their_mean_size": 36.5}, "optB88-vdW against r²SCAN+rVV10": {"on_each_member's_sign": {"agree": 3, "disagree": 0}, "on_each_pair's_order": {"agree": 3, "disagree": 0}, "mean_difference": 0.113, "mean_absolute_difference_as_percent_of_the_mean_size": 11.7, "mean_absolute_difference_in_changes_between_members_as_percent_of_their_mean_size": 43.2}}}, {"quantity": "the energy of the fastest reaction's top on the full layer, from the reactants, in eV", "methods_and_checks": ["Plane-wave PAW DFT on slabs in the DFT code. Learned potentials proposed the structures, r²SCAN+rVV10 converged them, and any other method is a single point on those. Energies have no zero-point terms. Each member has the fastest of its searched reactions, by transition-state theory at 250 °C and 10 Pa, so the sort can change along the series. A product can fall back until its by-product leaves, or until a further step uses it up, which is assumed to take a second. An H atom that splits off an arriving molecule on a metal is assumed not to return. The layer is one packing in a small periodic cell, on an ideal slab, and a missing molecule repeats in every cell. A real layer has a range of gaps, and boundaries and dirt, and can spread aside to make room. A co-reactant can also change it, as by hydrolysing a silane's remaining ligands. So these numbers don't say whether a real film grows. No barrier in a layer has been checked against a measurement. Forty cases on layers were searched again, from another seed and with twice the effort. In r²SCAN+rVV10, 76 bound states moved by 0.06 eV on average (5% of the binding), and three were lower by 0.2 to 0.9 eV. 126 reactions' tops moved by 0.15 eV (13% of their mean distance from the gas's level): 12 were lower by 0.2 to 1.3 eV, and 14 higher by 0.2 to 1.0. So the fastest rate at 250 °C moved over a hundredfold on 17 of 75 faces. Both searches share their potentials and their rules for sites, and can miss the same path. These are calculated steps on ideal slabs, and no forecast of whether or where a film grows, even where the methods agree. A rule that we built on such steps called 22 of 50 published cases of selective deposition rightly (44%), where always saying “no selectivity” gets 25."], "members": [{"member": "bare Cu(111)", "note": "[C₂H₄S]H* + RuO₄ → [C₂H₄S]ORuO₂(OH)*, where the inhibitor's group is in square brackets. Its product has a RuC₂H₅O₄ with no bond to the face or the layer. Whether that would stay wasn't calculated. Somewhere on its path other bonds changed too, or an inhibitor was pushed up.", "r²SCAN+rVV10": 0.02, "rev-vdW-DF2": 0.31, "optB88-vdW": 0.16}, {"member": "bare Ru(0001)", "note": "RuO₄ → RuO₃* + O*. Its top is a constrained structure, and no saddle. Somewhere on its path inhibitors have moved across the face, with no barrier calculated for that.", "r²SCAN+rVV10": -0.44, "rev-vdW-DF2": 0.03, "optB88-vdW": -0.35}, {"member": "bare TiN(100)", "note": "RuO₄ → RuO₃* + O*. Its top is a constrained structure, and no saddle. Somewhere on its path inhibitors have moved across the face, with no barrier calculated for that. Somewhere on its path other bonds changed too, or an inhibitor was pushed up.", "r²SCAN+rVV10": -5.18, "rev-vdW-DF2": -3.98, "optB88-vdW": -4.42}], "agreement": {"margin": 0.1, "all methods": {"on_each_member's_sign": {"agree": 1, "disagree": 0, "too_close_to_tell": 2}, "on_each_pair's_order": {"agree": 3, "disagree": 0}}, "rev-vdW-DF2 against r²SCAN+rVV10": {"on_each_member's_sign": {"agree": 1, "disagree": 0, "too_close_to_tell": 2}, "on_each_pair's_order": {"agree": 3, "disagree": 0}, "mean_difference": 0.653, "mean_absolute_difference_as_percent_of_the_mean_size": 34.8, "mean_absolute_difference_in_changes_between_members_as_percent_of_their_mean_size": 17.5}, "optB88-vdW against r²SCAN+rVV10": {"on_each_member's_sign": {"agree": 2, "disagree": 0, "too_close_to_tell": 1}, "on_each_pair's_order": {"agree": 3, "disagree": 0}, "mean_difference": 0.33, "mean_absolute_difference_as_percent_of_the_mean_size": 17.6, "mean_absolute_difference_in_changes_between_members_as_percent_of_their_mean_size": 12.9}}}, {"quantity": "the whole precursor's adsorption energy on the layer with one molecule missing, in eV", "methods_and_checks": ["Plane-wave PAW DFT on slabs in the DFT code. Learned potentials proposed the structures, r²SCAN+rVV10 converged them, and any other method is a single point on those. Energies have no zero-point terms. Each member has the fastest of its searched reactions, by transition-state theory at 250 °C and 10 Pa, so the sort can change along the series. A product can fall back until its by-product leaves, or until a further step uses it up, which is assumed to take a second. An H atom that splits off an arriving molecule on a metal is assumed not to return. The layer is one packing in a small periodic cell, on an ideal slab, and a missing molecule repeats in every cell. A real layer has a range of gaps, and boundaries and dirt, and can spread aside to make room. A co-reactant can also change it, as by hydrolysing a silane's remaining ligands. So these numbers don't say whether a real film grows. No barrier in a layer has been checked against a measurement. Forty cases on layers were searched again, from another seed and with twice the effort. In r²SCAN+rVV10, 76 bound states moved by 0.06 eV on average (5% of the binding), and three were lower by 0.2 to 0.9 eV. 126 reactions' tops moved by 0.15 eV (13% of their mean distance from the gas's level): 12 were lower by 0.2 to 1.3 eV, and 14 higher by 0.2 to 1.0. So the fastest rate at 250 °C moved over a hundredfold on 17 of 75 faces. Both searches share their potentials and their rules for sites, and can miss the same path. These are calculated steps on ideal slabs, and no forecast of whether or where a film grows, even where the methods agree. A rule that we built on such steps called 22 of 50 published cases of selective deposition rightly (44%), where always saying “no selectivity” gets 25."], "members": [{"member": "bare Cu(111)", "r²SCAN+rVV10": -3.02, "rev-vdW-DF2": -2.25, "optB88-vdW": -2.48}, {"member": "bare Ru(0001)", "r²SCAN+rVV10": -3.32, "rev-vdW-DF2": -2.76, "optB88-vdW": -3.01}, {"member": "bare TiN(100)", "r²SCAN+rVV10": -6.78, "rev-vdW-DF2": -5.64, "optB88-vdW": -6.02}], "agreement": {"margin": 0.1, "all methods": {"on_each_member's_sign": {"agree": 3, "disagree": 0}, "on_each_pair's_order": {"agree": 3, "disagree": 0}}, "rev-vdW-DF2 against r²SCAN+rVV10": {"on_each_member's_sign": {"agree": 3, "disagree": 0}, "on_each_pair's_order": {"agree": 3, "disagree": 0}, "mean_difference": 0.823, "mean_absolute_difference_as_percent_of_the_mean_size": 18.8, "mean_absolute_difference_in_changes_between_members_as_percent_of_their_mean_size": 15.4}, "optB88-vdW against r²SCAN+rVV10": {"on_each_member's_sign": {"agree": 3, "disagree": 0}, "on_each_pair's_order": {"agree": 3, "disagree": 0}, "mean_difference": 0.537, "mean_absolute_difference_as_percent_of_the_mean_size": 12.3, "mean_absolute_difference_in_changes_between_members_as_percent_of_their_mean_size": 12.0}}}, {"quantity": "the energy of the fastest reaction's top on the layer with one molecule missing, from the reactants, in eV", "methods_and_checks": ["Plane-wave PAW DFT on slabs in the DFT code. Learned potentials proposed the structures, r²SCAN+rVV10 converged them, and any other method is a single point on those. Energies have no zero-point terms. Each member has the fastest of its searched reactions, by transition-state theory at 250 °C and 10 Pa, so the sort can change along the series. A product can fall back until its by-product leaves, or until a further step uses it up, which is assumed to take a second. An H atom that splits off an arriving molecule on a metal is assumed not to return. The layer is one packing in a small periodic cell, on an ideal slab, and a missing molecule repeats in every cell. A real layer has a range of gaps, and boundaries and dirt, and can spread aside to make room. A co-reactant can also change it, as by hydrolysing a silane's remaining ligands. So these numbers don't say whether a real film grows. No barrier in a layer has been checked against a measurement. Forty cases on layers were searched again, from another seed and with twice the effort. In r²SCAN+rVV10, 76 bound states moved by 0.06 eV on average (5% of the binding), and three were lower by 0.2 to 0.9 eV. 126 reactions' tops moved by 0.15 eV (13% of their mean distance from the gas's level): 12 were lower by 0.2 to 1.3 eV, and 14 higher by 0.2 to 1.0. So the fastest rate at 250 °C moved over a hundredfold on 17 of 75 faces. Both searches share their potentials and their rules for sites, and can miss the same path. These are calculated steps on ideal slabs, and no forecast of whether or where a film grows, even where the methods agree. A rule that we built on such steps called 22 of 50 published cases of selective deposition rightly (44%), where always saying “no selectivity” gets 25."], "members": [{"member": "bare Cu(111)", "note": "RuO₄ → RuO₃* + O*. Its top is a constrained structure, and no saddle.", "r²SCAN+rVV10": -2.47, "rev-vdW-DF2": -1.42, "optB88-vdW": -1.61}, {"member": "bare Ru(0001)", "note": "RuO₄ → RuO₃* + O*. Somewhere on its path inhibitors have moved across the face, with no barrier calculated for that.", "r²SCAN+rVV10": -2.95, "rev-vdW-DF2": -2.43, "optB88-vdW": -2.65}, {"member": "bare TiN(100)", "note": "RuO₄ → RuO₃* + O*. Somewhere on its path inhibitors have moved across the face, with no barrier calculated for that. Somewhere on its path other bonds changed too, or an inhibitor was pushed up.", "r²SCAN+rVV10": -5.65, "rev-vdW-DF2": -4.4, "optB88-vdW": -4.91}], "agreement": {"margin": 0.1, "all methods": {"on_each_member's_sign": {"agree": 3, "disagree": 0}, "on_each_pair's_order": {"agree": 3, "disagree": 0}}, "rev-vdW-DF2 against r²SCAN+rVV10": {"on_each_member's_sign": {"agree": 3, "disagree": 0}, "on_each_pair's_order": {"agree": 3, "disagree": 0}, "mean_difference": 0.94, "mean_absolute_difference_as_percent_of_the_mean_size": 25.5, "mean_absolute_difference_in_changes_between_members_as_percent_of_their_mean_size": 23.0}, "optB88-vdW against r²SCAN+rVV10": {"on_each_member's_sign": {"agree": 3, "disagree": 0}, "on_each_pair's_order": {"agree": 3, "disagree": 0}, "mean_difference": 0.633, "mean_absolute_difference_as_percent_of_the_mean_size": 17.2, "mean_absolute_difference_in_changes_between_members_as_percent_of_their_mean_size": 17.6}}}]}